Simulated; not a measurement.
{"material": "P4/mmm TiAl(101) on P2₁ HfZrO₄(10-2) [ferroelectric hafnia (210)]", "family": "metals on semiconductors and insulators", "design": {"substrate": "HfZrO4 P2_1", "film": "TiAl", "fit": 1}, "method": "One abrupt interface between two stoichiometric slabs in vacuum, at 0 K, with the film strained to the substrate. Indices are on the axes of each space group's standard setting. Each crystal was relaxed beforehand in r²SCAN+rVV10 in VASP. The learned potential PET-MAD ranked its faces and endings, and with D3 chose the arrangement, and but for magnetic metals and some other magnets set the film's thinning and inner displacements and each slab's far face, which DFT holds as they are. r²SCAN+rVV10 in our DFT code (PAW, 480 eV, dipole correction) relaxed up to 6 Å on each side of the interface, and the same atoms of each slab alone, for up to three pairs of endings. The values are those of the pair with the highest work of separation less the cost of its two cuts, which is the potential's less what the bare slabs gain in DFT. Band edges are those of the unstrained bulk crystals in HSE06, plus any spin–orbit shift from r²SCAN in VASP, lined up by the atoms' potentials in each slab's middle, and followed to the interface along any field there.", "check_against_measurements": {"summary": "The barriers were compared with published measurements on 249 pairs, whatever face was measured and with a pair's two barriers related by its measured gap, and were 0.45 eV off for electrons and 0.53 for holes (root mean square), with the largest misses on wide gaps. Their differences between two substrates under one metal beat predicting none, though for electrons only narrowly without the gaps of over 5 eV, but those between two metals on one substrate didn't: they were 0.44 eV off against 0.38, though 70% of those measured at 0.2 eV or more had the right sign. The works were compared with those of 62 pairs, mostly from liquid drops on ceramics or glass and then raised by 28% (the median by which the solid metals' calculated surface energies exceed their liquids' measured surface tensions), and were 0.76 J/m² too high on average, most of all on nitrides, SiC and diamond, and their differences were worse than predicting none (1.04 against 0.54 J/m²). The dipole is unchecked. Where two metals' barriers were calculated to differ by 0.65 eV or more, the measured difference was typically a third of that, so a ranking of metals is the calculation's, and may not hold in real contacts. The 25 electron barriers that were calculated at 0.6 eV or less, with 1.5 eV or more for holes, were 0.5 eV too low on average. About a fifth of the library was added after this comparison: most of its magnets, ordered alloys and semimetals, every crystal of over 24 atoms, and those with Pr, Nd or a noble gas. Eleven electron barriers with those metals, seven of them Cr's, were then 0.77 eV off, or 0.43 without Cr on BN, which was 2.2 eV too low. Three more were stopped unfinished.", "properties": {"electron barrier": {"bar": "missed, with an error in a change of substrate of 0.63 eV, against a bar of 0.40 and 1.31 for predicting no change", "least_change_taken_as_resolved": "0.65 eV"}, "hole barrier": {"bar": "missed, with an error in a change of substrate of 0.80 eV, against a bar of 0.40 and 1.71 for predicting no change", "least_change_taken_as_resolved": "0.8 eV"}}, "failed": {"a barrier's change between two metals on one substrate": "an error of 0.44 eV, against a bar of 0.40 and 0.38 for predicting no change", "work of separation": "an error in a change of 1.04 J/m², against a bar of 0.45 and 0.54 for predicting no change"}}, "known_limit": "Against measurements of liquid metals on crystals with a gap, this method's works of separation did worse than predicting no change. They are those of ideal, clean faces, and can be many times the measured ones, above all on diamond, SiC and nitrides.", "warnings": ["HfZrO₄ is a small ordered cell, which stands for a crystal whose mixed atoms are usually disordered. Its gap and band edges may differ from a random one's by a few tenths of an eV.", "Nothing tests how far the two crystals would react in time, or whether this interface could be grown. Other faces, endings or oxygen contents can give very different values."], "substrate": {"formula": "HfZrO4", "space_group": "P2_1", "lattice_lengths_A": [5.039, 5.06, 5.247], "face": "(10-2)", "cells_in_the_ending": 1, "outer_planes_before_relaxing": "HfO, ZrO at 0.3 Å, O₃ at 0.7 Å, O₂ at 1.1 Å", "on_the_relaxed_bare_face": "each element's outermost atom lies at a depth of 0.0 Å for O, 0.7 Å for Zr and 0.9 Å for Hf", "hse06_gap_eV": 5.72, "r2scan_rvv10_gap_without_spin_orbit_coupling_eV": 4.6, "spin_orbit_coupling_included": true, "bare_ionisation_energy_eV": 7.68, "bare_electron_affinity_eV": 1.96}, "film": {"formula": "TiAl", "space_group": "P4/mmm", "lattice_lengths_A": [2.806, 2.806, 4.061], "face": "(101)", "cells_in_the_ending": 1, "outer_planes_before_relaxing": "TiAl, TiAl at 2.3 Å", "on_the_relaxed_bare_face": "each element's outermost atom lies at a depth of 0.0 Å for Al and 0.1 Å for Ti", "note": "The lattice lengths are the unstrained crystal's, and the bare levels the strained film's.", "bare_work_function_eV": 4.37}, "fit": "4 cells of TiAl(101) on 1 of HfZrO₄(10-2), with [10-1] along [010], in 57.5 Å² and 136 atoms; the film is strained by +2.5% and +1.2% in the plane and −0.5% along its normal", "values": {"electron_barrier_eV": 1.24, "hole_barrier_eV": 4.48, "work_of_separation_J_per_m2": 1.85, "shortest_distance_across_A": 2.06, "interface_dipole_eV": 1.17}, "standard_errors": {}, "definitions": {"electron_barrier_eV": "The substrate's conduction edge less the Fermi level.", "hole_barrier_eV": "The Fermi level less the substrate's valence edge.", "work_of_separation_J_per_m2": "The energy to part the interface into two relaxed slabs, with the film still strained.", "shortest_distance_across_A": "The shortest distance between an atom of the substrate and one of the film.", "interface_dipole_eV": "How far joining raises the film's levels against the substrate's, from where a common vacuum level puts them."}, "search": ["the learned potential PET-MAD, with D3's dispersion, relaxed 32 placings, and has a work of separation of 2.14 J/m² for this one", "HfZrO₄ ends, before relaxing and in one cell of its face, in HfO, ZrO at 0.3 Å, O₃ at 0.7 Å, O₂ at 1.1 Å", "TiAl ends, before relaxing and in one cell of its face, in TiAl, TiAl at 2.3 Å", "HfZrO₄'s indices are on its ordered cell's axes, and its (10-2) is the (210) face of its parent ferroelectric hafnia", "TiAl's (101) is (111) on the fcc-like axes that are often used for it"], "other_endings": [], "bonding": "shortest distance across 2.06 Å (Ti–O, the film's atom first); contacts within 1.17 times their covalent radii and 0.7 Å of both atoms' shortest: Ti–O 10.4 per nm² at 2.06–2.39 Å, Al–Zr 1.7 per nm² at 2.93 Å, Al–Hf 1.7 per nm² at 3.03 Å", "structure": {"cell_A": [[5.06, 0.0, 0.0], [0.0, 11.362, 0.0], [0.0, 0.0, 43.2]], "symbols": "Hf O Zr O O O O O O Zr O Hf Hf O Zr O O O O O O Zr O Hf Hf O Zr O O O O O O Zr O Hf Hf O Zr O O O O O O Zr O Hf Hf O Zr O O O O O O Zr O Hf Hf O Zr O O O O O O Zr O Hf Hf O Zr O O O O O O Zr O Hf Hf O Zr O O O O O O Zr O Hf Ti Al Ti Al Ti Al Ti Al Ti Al Ti Al Ti Al Ti Al Ti Al Ti Al Ti Al Ti Al Ti Al Ti Al Ti Al Ti Al Ti Al Ti Al Ti Al Ti Al", "substrate_atoms": 96, "positions_from_the_learned_potential_A": [[0.44, 0.66, 7.87], [1.59, 10.68, 7.05], [2.37, 6.41, 7.68], [1.37, 4.87, 7.0], [1.16, 8.02, 7.83], [3.64, 8.15, 8.0], [1.6, 2.28, 8.0], [4.15, 2.33, 8.08], [4.14, 5.68, 8.4], [0.26, 3.96, 8.43], [4.07, 10.92, 8.74], [2.39, 9.62, 8.56], [4.94, 7.5, 9.42], [1.58, 6.12, 9.51], [2.73, 2.02, 9.69], [1.51, 0.15, 9.55], [1.37, 3.62, 10.14], [3.89, 3.71, 10.34], [1.19, 8.99, 10.24], [3.7, 9.06, 10.44], [4.38, 1.26, 10.76], [4.96, 10.68, 10.79], [4.27, 6.4, 11.05], [2.57, 5.19, 11.09], [0.07, 2.92, 11.84], [1.86, 1.8, 11.79], [2.49, 8.79, 12.13], [1.8, 6.89, 12.13], [1.25, 10.52, 12.45], [3.78, 10.61, 12.6], [1.25, 4.48, 12.62], [3.78, 4.56, 12.76], [4.36, 8.2, 13.05], [5.04, 6.28, 13.08], [4.34, 1.87, 13.38], [2.52, 0.74, 13.38], [5.05, 9.88, 14.16], [1.8, 8.74, 14.16], [2.51, 4.34, 14.46], [1.83, 2.42, 14.49], [1.25, 6.05, 14.78], [3.78, 6.14, 14.93], [1.25, 0.01, 14.94], [3.78, 0.09, 15.09], [4.36, 3.73, 15.38], [5.04, 1.81, 15.41], [4.34, 8.77, 15.71], [2.52, 7.63, 15.71], [5.05, 5.41, 16.49], [1.8, 4.27, 16.49], [2.51, 11.23, 16.79], [1.83, 9.31, 16.82], [1.25, 1.58, 17.11], [3.78, 1.67, 17.25], [1.25, 6.9, 17.27], [3.78, 6.98, 17.42], [4.36, 10.62, 17.7], [5.04, 8.7, 17.74], [4.34, 4.3, 18.03], [2.52, 3.16, 18.04], [5.05, 0.94, 18.82], [1.8, 11.16, 18.82], [2.51, 6.76, 19.12], [1.83, 4.84, 19.15], [1.25, 8.47, 19.43], [3.78, 8.56, 19.58], [1.25, 2.43, 19.6], [3.79, 2.53, 19.81], [4.29, 6.14, 20.12], [5.04, 4.25, 20.03], [4.33, 11.25, 20.43], [2.56, 10.1, 20.33], [0.01, 7.86, 21.11], [1.7, 6.63, 21.16], [2.46, 2.32, 21.4], [1.76, 0.42, 21.43], [1.21, 3.93, 21.72], [3.76, 4.05, 21.99], [1.33, 9.31, 21.88], [3.88, 9.45, 22.11], [4.07, 1.51, 22.76], [0.12, 11.07, 22.47], [4.15, 6.9, 22.72], [2.5, 5.57, 22.68], [5.0, 3.4, 23.55], [1.59, 2.18, 23.5], [2.69, 9.13, 23.75], [1.75, 7.35, 23.81], [1.56, 10.8, 23.96], [4.06, 10.71, 24.45], [1.17, 4.92, 24.03], [3.77, 4.93, 24.55], [4.0, 8.3, 25.27], [0.02, 6.61, 24.56], [4.27, 2.46, 25.28], [2.85, 1.0, 24.52], [0.2, 4.55, 36.08], [2.71, 5.97, 36.2], [3.64, 4.55, 33.83], [1.11, 5.98, 33.85], [2.03, 4.56, 31.56], [4.56, 5.98, 31.56], [0.35, 4.54, 29.27], [2.94, 5.93, 29.25], [3.82, 4.58, 26.54], [1.3, 5.96, 27.13], [0.2, 7.39, 36.08], [2.71, 8.81, 36.2], [3.64, 7.39, 33.83], [1.11, 8.82, 33.85], [2.03, 7.4, 31.56], [4.56, 8.82, 31.56], [0.45, 7.41, 29.35], [2.95, 8.85, 29.26], [3.9, 7.41, 27.1], [1.4, 8.84, 27.1], [0.2, 10.23, 36.08], [2.71, 0.29, 36.2], [3.64, 10.23, 33.83], [1.11, 0.3, 33.85], [2.03, 10.24, 31.56], [4.56, 0.29, 31.56], [0.36, 10.25, 29.24], [2.95, 0.25, 29.25], [3.97, 10.18, 26.54], [1.41, 0.28, 27.05], [0.2, 1.71, 36.08], [2.71, 3.13, 36.2], [3.64, 1.71, 33.83], [1.11, 3.14, 33.85], [2.03, 1.71, 31.56], [4.56, 3.14, 31.56], [0.47, 1.71, 29.3], [2.95, 3.17, 29.27], [3.87, 1.71, 27.09], [1.39, 3.13, 27.11]], "relaxed_positions_A": [[0.44, 0.66, 7.87], [1.59, 10.68, 7.05], [2.37, 6.41, 7.68], [1.37, 4.87, 7.0], [1.16, 8.02, 7.83], [3.64, 8.15, 8.0], [1.6, 2.28, 8.0], [4.15, 2.33, 8.08], [4.14, 5.68, 8.4], [0.26, 3.96, 8.43], [4.07, 10.92, 8.74], [2.39, 9.62, 8.56], [4.94, 7.5, 9.42], [1.58, 6.12, 9.51], [2.73, 2.02, 9.69], [1.51, 0.15, 9.55], [1.37, 3.62, 10.14], [3.89, 3.71, 10.34], [1.19, 8.99, 10.24], [3.7, 9.06, 10.44], [4.38, 1.26, 10.76], [4.96, 10.68, 10.79], [4.27, 6.4, 11.05], [2.57, 5.19, 11.09], [0.07, 2.92, 11.84], [1.86, 1.8, 11.79], [2.49, 8.79, 12.13], [1.8, 6.89, 12.13], [1.25, 10.52, 12.45], [3.78, 10.61, 12.6], [1.25, 4.48, 12.62], [3.78, 4.56, 12.76], [4.36, 8.2, 13.05], [5.04, 6.28, 13.08], [4.34, 1.87, 13.38], [2.52, 0.74, 13.38], [5.05, 9.88, 14.16], [1.8, 8.74, 14.16], [2.51, 4.34, 14.46], [1.83, 2.42, 14.49], [1.25, 6.05, 14.78], [3.78, 6.14, 14.93], [1.25, 0.01, 14.94], [3.78, 0.09, 15.09], [4.36, 3.73, 15.38], [5.04, 1.81, 15.41], [4.34, 8.77, 15.71], [2.52, 7.63, 15.71], [5.05, 5.41, 16.49], [1.8, 4.27, 16.49], [2.51, 11.23, 16.79], [1.83, 9.31, 16.82], [1.25, 1.58, 17.11], [3.78, 1.67, 17.25], [1.25, 6.9, 17.27], [3.78, 6.98, 17.42], [4.36, 10.62, 17.7], [5.04, 8.7, 17.74], [4.34, 4.3, 18.03], [2.52, 3.16, 18.04], [5.05, 0.94, 18.82], [1.8, 11.16, 18.82], [2.51, 6.76, 19.12], [1.83, 4.84, 19.15], [1.25, 8.47, 19.43], [3.78, 8.56, 19.58], [1.25, 2.43, 19.6], [3.79, 2.53, 19.79], [4.31, 6.14, 20.08], [5.05, 4.24, 20.07], [4.33, 11.26, 20.41], [2.55, 10.11, 20.38], [0.01, 7.86, 21.12], [1.73, 6.64, 21.14], [2.48, 2.31, 21.44], [1.77, 0.42, 21.41], [1.24, 3.95, 21.71], [3.79, 4.06, 21.97], [1.3, 9.32, 21.87], [3.84, 9.46, 22.11], [4.09, 1.53, 22.74], [0.11, 11.06, 22.51], [4.19, 6.91, 22.72], [2.53, 5.59, 22.69], [5.02, 3.39, 23.56], [1.63, 2.19, 23.47], [2.7, 9.13, 23.83], [1.77, 7.35, 23.76], [1.59, 10.84, 23.94], [4.09, 10.73, 24.42], [1.19, 4.93, 24.02], [3.78, 4.95, 24.49], [4.07, 8.3, 25.3], [0.06, 6.6, 24.58], [4.26, 2.51, 25.28], [2.88, 1.02, 24.55], [0.18, 4.49, 36.11], [2.68, 5.91, 36.22], [3.62, 4.49, 33.86], [1.09, 5.91, 33.88], [2.0, 4.49, 31.58], [4.53, 5.91, 31.58], [0.33, 4.48, 29.26], [2.91, 5.87, 29.28], [3.75, 4.49, 26.51], [1.3, 5.9, 27.14], [0.18, 7.33, 36.11], [2.68, 8.75, 36.22], [3.62, 7.33, 33.86], [1.09, 8.76, 33.88], [2.0, 7.33, 31.58], [4.53, 8.75, 31.58], [0.45, 7.35, 29.34], [2.93, 8.78, 29.27], [3.84, 7.34, 27.11], [1.42, 8.78, 27.1], [0.18, 10.17, 36.11], [2.68, 0.23, 36.22], [3.62, 10.17, 33.86], [1.09, 0.23, 33.88], [2.0, 10.17, 31.58], [4.53, 0.23, 31.58], [0.35, 10.18, 29.23], [2.94, 0.19, 29.29], [3.91, 10.11, 26.56], [1.4, 0.23, 27.07], [0.18, 1.65, 36.11], [2.68, 3.07, 36.22], [3.62, 1.65, 33.86], [1.09, 3.07, 33.88], [2.0, 1.65, 31.58], [4.53, 3.07, 31.58], [0.47, 1.65, 29.31], [2.93, 3.1, 29.29], [3.86, 1.66, 27.12], [1.4, 3.06, 27.12]], "largest_force_eV_per_A": 0.059}, "run_times": ["structure search with the learned potential PET-MAD and D3 (136 atoms): 494 s on 16 vCPUs (AMD EPYC).", "r²SCAN+rVV10 potentials and edges of a bulk crystal in our DFT code (12 atoms): 9 s on 16 vCPUs (AMD EPYC).", "HSE06 band edges of a bulk crystal in our DFT code (12 atoms): 15 s on 16 vCPUs (Intel Xeon).", "r²SCAN+rVV10 relaxation of a slab in our DFT code, 3 runs (40 to 136 atoms): 27 to 463 s each on 16 vCPUs (AMD EPYC).", "r²SCAN+rVV10 single point of a slab in our DFT code, 3 runs (40 to 136 atoms): 40 to 312 s each on 16 vCPUs (AMD EPYC, Intel Xeon)."]}